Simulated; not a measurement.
{"formula": "Ce6Pa4O19", "space_group": "Cm", "property": "magnetic ground state among collinear orders", "method": {"name": "r²SCAN", "program": "dft", "known_error": "On compounds of Ce, Yb and the actinides in our tests, it told rightly whether a magnet has a net moment or is an antiferromagnet in 29 of 41, and gave moments to 30 of 43 that have no magnetic order. Its competing phases and elements may have used any of our builds. Put on one zero, their energies agreed within 0.13 meV per atom in nine of ten, but about one magnetic run in fifty ended in another state."}, "notes": ["The moments are spins alone, and a site's is that within a sphere whose radius is about 0.4 of its atom's shortest bond.", "A label such as Ce1 counts that element's sites, in the structure's order.", "The values with spin–orbit coupling rest on a further run, with no atom moved and the spins started along c. All the others leave it out. A small change in Ce's spin doesn't show that the coupling matters little.", "The polarisation is averaged over about 0.1 eV.", "Few compounds of Pa have been made, so a missing competing phase is likelier than usual.", "r²SCAN leaves the 4f electron of trivalent Ce at the Fermi level, which can make an insulator a metal. A partly filled 4f shell has several states in r²SCAN, and a calculation can end in one that is up to 0.1 eV per atom above the lowest.", "Without a U, r²SCAN can turn an insulating oxide or halide with moments into a metal.", "r²SCAN can give a metal moments that are too large, or that the real one lacks, and can choose the wrong order.", "The moment on Ce is the spin alone, without the orbital moment, which opposes the spin and is usually larger."], "caution": "Some of these results are doubtful; see the notes after them.", "values": {"magnetic_order": "ferromagnetic", "kind_of_order_is_decided_in_this_method": false, "net_moment_μB_per_formula_unit": 6.0, "magnetisation_T": 0.17, "site_moments_μB": {"Ce1": 0.83, "Ce2": 0.82, "Ce3": 0.8, "Ce4": 0.82, "Pa1": 0.11, "Pa2": 0.12}, "spin_polarisation_at_fermi_level_percent": 92, "whole_band_gap_of_the_insulating_spin_eV": 3.55, "with_spin_orbit": {"sizes_of_spin_moments_μB": {"Ce": 0.79}, "net_spin_moment_μB_per_formula_unit": 5.7}, "without_it_on_the_same_k_points": {"sizes_of_spin_moments_μB": {"Ce": 0.81}, "net_spin_moment_μB_per_formula_unit": 6.0}, "list_of_orders": [{"order": "parallel spins", "energy_meV_per_magnetic_atom": 0}, {"order": "spins opposed in none of the Ce1–Ce2 pairs at 3.72 Å, none of the Ce4–Ce4 pairs at 3.80 Å, none of the Ce2–Ce3 pairs at 3.81 Å, none of the Ce1–Ce4 pairs at 3.85 Å and all of the Ce3–Ce3 pairs at 6.45 Å", "energy_meV_per_magnetic_atom": 1.8}, {"order": "spins opposed in none of the Ce1–Ce2 pairs at 3.72 Å, all of the Ce4–Ce4 pairs at 3.80 Å, none of the Ce2–Ce3 pairs at 3.81 Å, half of the Ce1–Ce4 pairs at 3.85 Å and none of the Ce3–Ce3 pairs at 6.45 Å", "energy_meV_per_magnetic_atom": 3.0}, {"order": "spins opposed in all of the Ce1–Ce2 pairs at 3.72 Å, none of the Ce4–Ce4 pairs at 3.80 Å, none of the Ce2–Ce3 pairs at 3.81 Å, all of the Ce1–Ce4 pairs at 3.85 Å and none of the Ce3–Ce3 pairs at 6.45 Å", "energy_meV_per_magnetic_atom": 3.4}]}, "structure": {"cell": {"a": 6.768, "b": 19.317, "c": 6.756, "beta": 108.64}, "sites": [["Ce", "2a", 0, 0, 0], ["Ce", "2a", 0.4711, 0, 0.4718], ["Ce", "4b", 0.4711, 0.1079, 0.0002], ["Ce", "4b", 0.4736, 0.4015, 0.4965], ["Pa", "4b", 0.471, 0.3021, 0.9968], ["Pa", "4b", 0.4743, 0.1995, 0.4991], ["O", "2a", 0.102, 0, 0.3702], ["O", "2a", 0.3717, 0, 0.0985], ["O", "2a", 0.8347, 0, 0.6359], ["O", "4b", 0.0936, 0.3893, 0.3721], ["O", "4b", 0.0992, 0.1107, 0.8769], ["O", "4b", 0.1018, 0.2915, 0.8677], ["O", "4b", 0.104, 0.2021, 0.3678], ["O", "4b", 0.3387, 0.2943, 0.6268], ["O", "4b", 0.3437, 0.3959, 0.1003], ["O", "4b", 0.3459, 0.2073, 0.1302], ["O", "4b", 0.3704, 0.105, 0.6269]], "relaxed_in": "r²SCAN", "starting_structure": "a guess, made by putting other elements into another crystal's structure, and relaxing or resizing it with learned potentials"}, "ground_state": {"method": "r²SCAN", "program": "dft", "energy_above_hull_meV_per_atom": 32}, "notes_on_the_results": {"notes": ["By their coarse meshes of k-points, the list's energies can be several meV off.", "The magnetic order is undecided, since the lowest states are too close to rank with confidence. One of them has opposed spins and no net moment, and the values are for another.", "This is the lowest state found from 45 collinear starts. The list's distances and energies, per Ce, are from rougher runs with fewer k-points, on the structure relaxed from parallel spins. With the full k-points, and relaxed only where that promised a gain, the best other state lies 2.3 meV per Ce higher. The list leaves out further states, from +4.1 up.", "It is a half-metal, with its gap in the minority spin. The polarisation's average reaches an edge of that gap, so the polarisation isn't a half-metal's 100% in the other spin, and the crystal may only be near one.", "Spin–orbit coupling takes the ground state's density of states at the Fermi level from 0.55 to 0.70 per eV per atom. So large a change may come from a sharp peak, and is then unreliable."]}}